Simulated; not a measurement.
{"material": "F-43m InSb(110) on P6₃mc CdS(11-20)", "family": "junctions of semiconductors and insulators", "design": {"substrate": "CdS", "film": "InSb", "fit": 1}, "method": "One abrupt interface between two stoichiometric slabs in vacuum, at 0 K, with the film strained to the substrate. Indices are on the axes of each space group's standard setting. Each crystal was relaxed beforehand in r²SCAN+rVV10 in VASP. The learned potential PET-MAD ranked its faces and endings, and with D3 chose the arrangement, and but for magnetic metals and some other magnets set the film's thinning and inner displacements and each slab's far face, which DFT holds as they are. r²SCAN+rVV10 in our DFT code (PAW, 480 eV, dipole correction) relaxed up to 6 Å on each side of the interface, and the same atoms of each slab alone, for up to three pairs of endings. The values are those of the pair with the highest work of separation less the cost of its two cuts, which is the potential's less what the bare slabs gain in DFT. Band edges are those of the unstrained bulk crystals in HSE06, plus any spin–orbit shift from r²SCAN in VASP, lined up by the atoms' potentials in each slab's middle, and followed to the interface along any field there.", "check_against_measurements": {"summary": "The valence offsets were compared with published measurements on 103 pairs, whatever face was measured, and the conduction offsets on 40, many of them derived from measured gaps. They were 0.91 and 0.93 eV off (root mean square). Half of the valence offsets were within 0.38 eV, but 19 missed by over 1 eV, and the worst by 3.9 eV. Sorted afterwards, those with a face that is said to be made neutral by a partly filled plane, or with a warning of a field, did no better than predicting no change, and those with a gap of over 6 eV were about 1.2 eV off. The work and the dipole are unchecked. About a fifth of the library was added after this comparison: most of its magnets, ordered alloys and semimetals, every crystal of over 24 atoms, and those with Pr, Nd or a noble gas.", "properties": {"valence offset": {"bar": "missed, with a mean error in a change of 0.92 eV, against a bar of 0.35 and 1.76 for predicting no change", "least_change_taken_as_resolved": "0.95 eV"}, "conduction offset": {"bar": "missed, with a mean error in a change of 0.70 eV, against a bar of 0.35 and 1.42 for predicting no change", "least_change_taken_as_resolved": "0.95 eV"}}}, "known_limit": "Our DFT code often warns that a k-mesh, which is shifted off Γ, lacks the crystal's symmetry. For 107 bulk crystals with that warning, the HSE06 gaps were within 0.1 eV of VASP's. Its effect on the slabs is untested.", "warnings": ["Nothing tests how far the two crystals would react in time, or whether this interface could be grown. Other faces, endings or oxygen contents can give very different values."], "caution": "Some of these results are doubtful; see the notes after them.", "substrate": {"formula": "CdS", "space_group": "P6_3mc", "lattice_lengths_A": [4.149, 4.149, 6.761], "face": "(11-20)", "cells_in_the_ending": 1, "outer_planes_before_relaxing": "Cd₂S₂, Cd₂S₂ at 2.1 Å", "on_the_relaxed_bare_face": "each element's outermost atom lies at a depth of 0.0 Å for S and 0.6 Å for Cd", "hse06_gap_eV": 2.19, "r2scan_rvv10_gap_without_spin_orbit_coupling_eV": 1.59, "spin_orbit_coupling_included": true, "bare_ionisation_energy_eV": 6.67, "bare_electron_affinity_eV": 4.48}, "film": {"formula": "InSb", "space_group": "F-43m", "lattice_lengths_A": [6.528, 6.528, 6.528], "face": "(110)", "cells_in_the_ending": 1, "outer_planes_before_relaxing": "InSb, InSb at 2.3 Å", "on_the_relaxed_bare_face": "each element's outermost atom lies at a depth of 0.0 Å for Sb and 0.8 Å for In", "note": "The lattice lengths are the unstrained crystal's, and the bare levels the strained film's.", "hse06_gap_eV": 0.09, "r2scan_rvv10_gap_without_spin_orbit_coupling_eV": 0.09, "spin_orbit_coupling_included": true, "bare_ionisation_energy_eV": 4.71, "bare_electron_affinity_eV": 4.62}, "fit": "3 cells of InSb(110) on 2 of CdS(11-20), with [001] along [0001], in 97.2 Å² and 132 atoms; the film is strained by +3.8% and +3.6% in the plane and −2.4% along its normal", "values": {"valence_offset_eV": 1.73, "conduction_offset_eV": -0.37, "work_of_separation_J_per_m2": 0.38, "shortest_distance_across_A": 2.53, "interface_dipole_eV": -0.23, "alignment": "straddling (type I), with the lower conduction edge in InSb and the higher valence edge in InSb"}, "standard_errors": {}, "definitions": {"valence_offset_eV": "The film's valence edge less the substrate's.", "conduction_offset_eV": "The film's conduction edge less the substrate's.", "work_of_separation_J_per_m2": "The energy to part the interface into two relaxed slabs, with the film still strained.", "shortest_distance_across_A": "The shortest distance between an atom of the substrate and one of the film.", "interface_dipole_eV": "How far joining raises the film's levels against the substrate's, from where a common vacuum level puts them."}, "search": ["the learned potential PET-MAD, with D3's dispersion, relaxed 32 placings, and has a work of separation of 0.37 J/m² for this one", "CdS ends, before relaxing and in one cell of its face, in Cd₂S₂, Cd₂S₂ at 2.1 Å", "InSb ends, before relaxing and in one cell of its face, in InSb, InSb at 2.3 Å"], "other_endings": [], "bonding": "shortest distance across 2.53 Å (Sb–S, the film's atom first); contacts within 1.17 times their covalent radii and 0.7 Å of both atoms' shortest: Sb–S 1.0 per nm² at 2.53 Å, In–S 2.1 per nm² at 2.65–2.76 Å, Sb–Cd 2.1 per nm² at 2.75–2.85 Å, In–Cd 1.0 per nm² at 2.82 Å", "structure": {"cell_A": [[6.761, 0.0, 0.0], [0.0, 14.373, 0.0], [0.0, 0.0, 53.76]], "symbols": "Cd Cd S S Cd Cd S S Cd Cd S S Cd Cd S S Cd Cd S S Cd Cd S S Cd Cd S S Cd Cd S S Cd Cd S S Cd Cd S S Cd Cd S S Cd Cd S S Cd Cd S S Cd Cd S S Cd Cd S S Cd Cd S S Cd Cd S S Cd Cd S S In Sb In Sb In Sb In Sb In Sb In Sb In Sb In Sb In Sb In Sb In Sb In Sb In Sb In Sb In Sb In Sb In Sb In Sb In Sb In Sb In Sb In Sb In Sb In Sb In Sb In Sb In Sb In Sb In Sb In Sb", "substrate_atoms": 72, "positions_from_the_learned_potential_A": [[6.43, 4.38, 7.84], [3.05, 2.8, 7.84], [4.12, 4.92, 7.22], [0.74, 2.27, 7.22], [6.75, 1.17, 9.34], [3.37, 6.02, 9.34], [4.19, 1.24, 9.44], [0.81, 5.95, 9.44], [6.74, 4.77, 11.53], [3.36, 2.42, 11.53], [4.19, 4.81, 11.46], [0.81, 2.37, 11.46], [0.0, 1.2, 13.56], [3.38, 5.99, 13.56], [4.22, 1.2, 13.56], [0.84, 5.99, 13.56], [0.0, 4.79, 15.63], [3.38, 2.4, 15.63], [4.22, 4.79, 15.63], [0.84, 2.4, 15.63], [0.0, 1.2, 17.71], [3.38, 5.99, 17.71], [4.22, 1.2, 17.71], [0.84, 5.99, 17.71], [6.69, 4.79, 19.73], [3.34, 2.48, 19.68], [4.15, 4.86, 19.85], [0.8, 2.42, 19.8], [6.73, 1.3, 21.94], [3.24, 5.87, 22.03], [4.21, 1.31, 21.75], [0.72, 5.93, 21.87], [6.45, 5.25, 24.11], [3.31, 2.15, 23.94], [3.95, 4.66, 24.17], [0.63, 2.75, 24.0], [6.43, 11.57, 7.84], [3.05, 9.99, 7.84], [4.12, 12.1, 7.22], [0.74, 9.46, 7.22], [6.75, 8.35, 9.34], [3.37, 13.21, 9.34], [4.19, 8.43, 9.44], [0.81, 13.13, 9.44], [6.74, 11.95, 11.53], [3.36, 9.6, 11.53], [4.19, 12.0, 11.46], [0.81, 9.56, 11.46], [0.0, 8.38, 13.56], [3.38, 13.18, 13.56], [4.22, 8.38, 13.56], [0.84, 13.18, 13.56], [0.0, 11.98, 15.63], [3.38, 9.58, 15.63], [4.22, 11.98, 15.63], [0.84, 9.58, 15.63], [0.0, 8.38, 17.71], [3.38, 13.18, 17.71], [4.22, 8.38, 17.71], [0.84, 13.18, 17.71], [0.0, 12.05, 19.8], [3.39, 9.56, 19.73], [4.22, 11.96, 19.8], [0.85, 9.65, 19.73], [0.08, 8.35, 21.75], [3.42, 13.29, 21.82], [4.28, 8.24, 21.77], [0.86, 13.32, 21.82], [0.02, 12.08, 23.87], [3.4, 10.1, 23.11], [4.25, 12.21, 23.96], [1.02, 9.7, 23.64], [5.49, 2.39, 45.75], [4.17, 14.37, 46.54], [2.61, 14.37, 44.14], [1.0, 2.39, 44.08], [5.96, 2.39, 41.85], [4.33, 14.36, 41.85], [2.58, 14.36, 39.6], [0.95, 2.39, 39.6], [5.96, 2.39, 37.34], [4.33, 14.36, 37.34], [2.58, 14.36, 35.09], [0.95, 2.39, 35.09], [5.96, 2.39, 32.84], [4.33, 14.36, 32.84], [2.58, 14.36, 30.59], [0.95, 2.39, 30.59], [5.89, 2.37, 28.38], [4.35, 14.37, 28.37], [3.11, 14.35, 25.81], [1.21, 2.31, 26.42], [5.49, 7.18, 45.75], [4.17, 4.79, 46.54], [2.61, 4.79, 44.14], [1.0, 7.18, 44.08], [5.96, 7.18, 41.85], [4.33, 4.78, 41.85], [2.58, 4.78, 39.6], [0.95, 7.18, 39.6], [5.96, 7.18, 37.34], [4.33, 4.78, 37.34], [2.58, 4.78, 35.09], [0.95, 7.18, 35.09], [5.96, 7.18, 32.84], [4.33, 4.78, 32.84], [2.58, 4.78, 30.59], [0.95, 7.18, 30.59], [5.93, 7.22, 28.39], [4.44, 4.8, 28.48], [2.58, 4.84, 26.43], [0.79, 6.96, 26.12], [5.49, 11.98, 45.75], [4.17, 9.58, 46.54], [2.61, 9.58, 44.14], [1.0, 11.97, 44.08], [5.96, 11.97, 41.85], [4.33, 9.57, 41.85], [2.58, 9.57, 39.6], [0.95, 11.97, 39.6], [5.96, 11.97, 37.34], [4.33, 9.57, 37.34], [2.58, 9.57, 35.09], [0.95, 11.97, 35.09], [5.96, 11.97, 32.84], [4.33, 9.57, 32.84], [2.58, 9.57, 30.59], [0.95, 11.97, 30.59], [5.89, 11.97, 28.4], [4.23, 9.55, 28.17], [1.92, 9.62, 26.26], [1.08, 12.32, 26.39]], "relaxed_positions_A": [[6.43, 4.38, 7.84], [3.05, 2.8, 7.84], [4.12, 4.92, 7.22], [0.74, 2.27, 7.22], [6.75, 1.17, 9.34], [3.37, 6.02, 9.34], [4.19, 1.24, 9.44], [0.81, 5.95, 9.44], [6.74, 4.77, 11.53], [3.36, 2.42, 11.53], [4.19, 4.81, 11.46], [0.81, 2.37, 11.46], [0.0, 1.2, 13.56], [3.38, 5.99, 13.56], [4.22, 1.2, 13.56], [0.84, 5.99, 13.56], [0.0, 4.79, 15.63], [3.38, 2.4, 15.63], [4.22, 4.79, 15.63], [0.84, 2.4, 15.63], [0.0, 1.2, 17.71], [3.38, 5.99, 17.71], [4.22, 1.2, 17.71], [0.84, 5.99, 17.71], [6.69, 4.78, 19.75], [3.33, 2.49, 19.69], [4.16, 4.87, 19.85], [0.81, 2.41, 19.8], [6.77, 1.3, 21.96], [3.25, 5.86, 22.04], [4.25, 1.29, 21.7], [0.73, 5.91, 21.87], [6.45, 5.22, 24.12], [3.38, 2.12, 23.92], [3.95, 4.64, 24.18], [0.67, 2.75, 24.01], [6.43, 11.57, 7.84], [3.05, 9.99, 7.84], [4.12, 12.1, 7.22], [0.74, 9.46, 7.22], [6.75, 8.35, 9.34], [3.37, 13.21, 9.34], [4.19, 8.43, 9.44], [0.81, 13.13, 9.44], [6.74, 11.95, 11.53], [3.36, 9.6, 11.53], [4.19, 12.0, 11.46], [0.81, 9.56, 11.46], [0.0, 8.38, 13.56], [3.38, 13.18, 13.56], [4.22, 8.38, 13.56], [0.84, 13.18, 13.56], [0.0, 11.98, 15.63], [3.38, 9.58, 15.63], [4.22, 11.98, 15.63], [0.84, 9.58, 15.63], [0.0, 8.38, 17.71], [3.38, 13.18, 17.71], [4.22, 8.38, 17.71], [0.84, 13.18, 17.71], [0.0, 12.04, 19.82], [3.39, 9.55, 19.75], [4.22, 11.96, 19.8], [0.85, 9.64, 19.73], [0.09, 8.32, 21.76], [3.43, 13.29, 21.84], [4.29, 8.23, 21.77], [0.88, 13.32, 21.82], [0.01, 12.09, 23.87], [3.42, 10.08, 23.13], [4.25, 12.2, 23.97], [1.02, 9.71, 23.62], [5.47, 2.42, 45.78], [4.15, 14.4, 46.57], [2.59, 14.4, 44.17], [0.98, 2.42, 44.11], [5.94, 2.41, 41.87], [4.31, 14.39, 41.87], [2.56, 14.39, 39.62], [0.93, 2.41, 39.62], [5.94, 2.41, 37.37], [4.31, 14.39, 37.37], [2.56, 14.39, 35.12], [0.93, 2.41, 35.12], [5.94, 2.41, 32.86], [4.31, 14.39, 32.87], [2.56, 14.39, 30.61], [0.93, 2.41, 30.61], [5.87, 2.4, 28.41], [4.32, 14.4, 28.39], [3.14, 14.38, 25.79], [1.17, 2.3, 26.45], [5.47, 7.21, 45.78], [4.15, 4.82, 46.57], [2.59, 4.81, 44.17], [0.98, 7.21, 44.11], [5.94, 7.2, 41.87], [4.31, 4.81, 41.87], [2.56, 4.81, 39.62], [0.93, 7.2, 39.62], [5.94, 7.2, 37.37], [4.31, 4.81, 37.37], [2.56, 4.81, 35.12], [0.93, 7.2, 35.12], [5.94, 7.2, 32.86], [4.31, 4.81, 32.87], [2.56, 4.81, 30.61], [0.93, 7.2, 30.61], [5.9, 7.26, 28.42], [4.42, 4.84, 28.51], [2.58, 4.84, 26.44], [0.76, 6.95, 26.12], [5.47, 12.0, 45.78], [4.15, 9.61, 46.57], [2.59, 9.6, 44.17], [0.98, 12.0, 44.11], [5.94, 11.99, 41.87], [4.31, 9.6, 41.87], [2.56, 9.6, 39.62], [0.93, 11.99, 39.62], [5.94, 11.99, 37.37], [4.31, 9.6, 37.37], [2.56, 9.6, 35.12], [0.93, 11.99, 35.12], [5.94, 11.99, 32.86], [4.31, 9.6, 32.87], [2.56, 9.6, 30.61], [0.93, 11.99, 30.61], [5.9, 12.02, 28.39], [4.22, 9.6, 28.17], [1.9, 9.61, 26.24], [1.1, 12.34, 26.38]], "largest_force_eV_per_A": 0.014}, "notes_on_the_results": {"warnings": ["r²SCAN inverts InSb's bands, at least with spin–orbit coupling, so its shifts are those of its p and s levels at Γ, which were told apart once beforehand. Its edges are less sure for that."]}, "run_times": ["structure search with the learned potential PET-MAD and D3 (132 atoms): 178 s on 16 vCPUs (Intel Xeon).", "r²SCAN+rVV10 potentials and edges of a bulk crystal in our DFT code, 2 runs (2 to 4 atoms): 5 s each on 16 vCPUs (AMD EPYC, Intel Xeon).", "HSE06 band edges of a bulk crystal in our DFT code, 2 runs (2 to 4 atoms): 6 to 23 s each on 16 vCPUs (AMD EPYC, Intel Xeon).", "r²SCAN+rVV10 relaxation of a slab in our DFT code, 3 runs (60 to 132 atoms): 45 to 530 s each on 16 vCPUs (AMD EPYC).", "r²SCAN+rVV10 single point of a slab in our DFT code, 3 runs (60 to 132 atoms): 55 to 222 s each on 16 vCPUs (AMD EPYC, Intel Xeon)."]}